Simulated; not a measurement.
{"property": "nucleation of a metal on a surface: a small cluster, flat against heaped", "metal": "Ta", "atoms": 2, "substrate": "Ir(111)", "series": ["Ta clusters on Ir(111), by the number of atoms", "Clusters of 2 atoms on Ir(111), by the metal", "Clusters of 2 Ta atoms, by the substrate"], "slab": "The slab was cut from the bulk crystal, and its lowest 32 atoms are held. Its cell has 64 atoms.", "method": "Plane-wave PAW DFT, with a dipole correction, a 3×3 k-mesh and 0.15 eV of Gaussian smearing, from which the energies are extrapolated to none. r²SCAN+rVV10 (cutoff 570 eV) chose the structures. RPBE (420 eV) and PBEsol (420 eV) relaxed those again wherever they give a value, with no wider search. Each of these has its own lattice constant. In the DFT code each final energy had a search for lower electronic states with collinear spins, which doesn't try every magnetic order. There is no spin–orbit, zero-point or thermal term, and no vibrations were calculated. The free atom is in each method's lowest state, which needn't be the real atom's.", "search": "The learned potentials PET-MAD-S v1.6.0 and PET-OMat-S v1.0.0 (with D3) relaxed 200 random, grown and altered starts, and any that split or came within 4.3 Å of its periodic image was dropped. r²SCAN+rVV10 at 450 eV on a 2×2 k-mesh shifted off Γ began to relax 6 of their low structures, and went on with 1, of which 1 had the full settings. A potential also chose some of the relaxations' steps, but every structure here ends on DFT's own forces (at most 0.06 eV/Å, or 0.08 in the other relaxed methods).", "definitions": "A cluster is heaped if an atom sits on top of others, or stands over 1.2 Å above one and clearly further from the slab, so an upright one counts. Any other is called flat, and can be tilted, puckered or even three-dimensional. Either may be a saddle. One under which a bond of the slab has parted counts apart, as reacted. Reactions, alloying and defects weren't searched for. But for their difference, the energies are of the lower of flat and heaped, and a positive binding is a gain.", "known_errors": "This method missed our own marks against measurements. In r²SCAN+rVV10, dimers' binding on metals had a median error of 47% (0.09 eV; always guessing the measured median gives 34%), too strong in 6 of 14, with the right sign in 10 of 11 changes over 0.1 eV. Lone atoms' binding, nearly all on metals, had a median error of 26% (0.53 eV; always guessing the measured median gives 15%), too strong in 21 of 26, with the right sign in 48 of 62 changes over 0.1 eV. Whether the flat cluster of six is the lower gave the observed wetting in 50 of 59 pairs, and wrongly said 'wets' in 9 and 'does not wet' in 0, while guessing that metals alone are wetted gets 50. No nitride, silica or passivated face was among these. A search of twice the effort from another seed, on 25 random pairs of this sort, ended over 0.1 eV lower for 8 of 129 structures and as much higher for 1 (by at most 1.2 eV, or 11% of that one's binding against free atoms). It found 6 forms that the first hadn't, and missed 3. With a denser mesh (and a metal one layer thicker) or a wider sheet, the binding per atom of 12 clusters of four against free atoms moved by at most 0.09 eV (2%). Heaped less flat moved by at most 0.11 eV (10% of its mean size), but for one case whose new search missed the lowest heap, by 2.0 eV.", "energies_eV": {"binding per atom, against lone adatoms": {"r²SCAN+rVV10": -0.27, "RPBE": -0.26, "PBEsol": -0.27}, "binding of the last atom, against a lone adatom": {"r²SCAN+rVV10": -0.55, "RPBE": -0.52, "PBEsol": -0.53}, "energy per atom over the bulk metal": {"r²SCAN+rVV10": 0.24, "RPBE": 0.29, "PBEsol": 0.39}, "binding per atom, against free atoms": {"r²SCAN+rVV10": 8.06, "RPBE": 7.18, "PBEsol": 8.54}}, "agreement_on_the_sign": {"binding per atom, against lone adatoms": "all 3 methods agree"}, "forms_not_found": {"heaped": "The potentials' search gave no heaped structure, so DFT tried none."}, "structures_in_r²SCAN+rVV10": {"surface_cell_ang": [[10.84, 0.0], [5.42, 9.39]], "flat": {"shape": "a line", "raised_atoms": 0, "distances_between_neighbours_ang": [3.08], "each_atom's_nearest_in_the_slab_ang": ["Ir 2.37, Ir 2.39, Ir 2.49", "Ir 2.37, Ir 2.39, Ir 2.49"], "heights_over_the_clean_slab's_highest_atom_but_H_ang": [1.89, 1.89], "largest_move_of_a_slab_atom_but_H_ang": 0.18, "bader_charge_e": 2.17, "atoms'_Hirshfeld_moments_muB": [0.2, 0.2], "moment_of_the_cell_muB": 0.5, "work_function_eV": 3.82, "binding_within_the_cluster_lifted_off_and_frozen_eV": 1.87, "binding_of_that_frozen_cluster_to_the_slab_eV": 14.26, "distance_to_its_periodic_image_ang": 7.8, "atoms_from_its_middle_ang": ["Ta -1.54 0.00 0.00", "Ta 1.54 0.00 0.00"], "nearest_slab_atoms_ang": ["Ir -1.37 -1.57 -1.76", "Ir 1.39 -1.58 -1.77", "Ir -2.80 0.95 -1.80", "Ir 2.81 0.94 -1.80", "Ir 0.00 0.95 -1.71"]}}, "lone_adatom": {"binding_against_the_free_atom_eV": {"r²SCAN+rVV10": 8.33, "RPBE": 7.45, "PBEsol": 8.81}, "in_r²SCAN+rVV10": {"each_atom's_nearest_in_the_slab_ang": ["Ir 2.39, Ir 2.39, Ir 2.39"], "heights_over_the_clean_slab's_highest_atom_but_H_ang": [1.81], "largest_move_of_a_slab_atom_but_H_ang": 0.15, "bader_charge_e": 1.23, "atoms'_Hirshfeld_moments_muB": [0.0], "moment_of_the_cell_muB": 0.0, "work_function_eV": 4.38}}, "free_atom's_unpaired_electrons": {"r²SCAN+rVV10": 3.0, "RPBE": 3.0, "PBEsol": 3.0}, "bulk_metal_cohesive_energy_eV": {"r²SCAN+rVV10": 8.3, "RPBE": 7.48, "PBEsol": 8.93}, "clean_slab_in_r²SCAN+rVV10": {"work_function_eV": 5.57}, "run_times": ["search for a cluster's structures on the learned potential PET-MAD-S v1.6.0, 2 runs (65 to 66 atoms): 187 to 347 s each on 8 vCPUs (AMD EPYC).", "search for a cluster's structures on the learned potential PET-OMat-S v1.0.0, 2 runs (65 to 66 atoms): 61 to 171 s each on 8 vCPUs (AMD EPYC, Intel Xeon).", "r²SCAN+rVV10 points of a first look at a cluster (first steps chosen on PET-MAD-S v1.6.0, corrected to them), in the DFT code, 5 runs (65 to 66 atoms): 127 to 175 s each on 8 vCPUs (AMD EPYC, AMD EPYC 9755, Intel Xeon).", "r²SCAN+rVV10 points of a first look at a cluster (first steps chosen on PET-OMat-S v1.0.0, corrected to them), in the DFT code, 5 runs (65 to 66 atoms): 138 to 272 s each on 8 vCPUs (AMD EPYC 9755, Intel Xeon).", "r²SCAN+rVV10 points that relax a cluster, with the search for lower states (first steps chosen on PET-OMat-S v1.0.0, corrected to them), in the DFT code (66 atoms): 2,620 s on 16 vCPUs (AMD EPYC 9755).", "RPBE points that relax a cluster, with the search for lower states (first steps chosen on PET-OMat-S v1.0.0, corrected to them), in the DFT code (66 atoms): 678 s on 16 vCPUs (AMD EPYC 9755).", "PBEsol points that relax a cluster, with the search for lower states (first steps chosen on PET-OMat-S v1.0.0, corrected to them), in the DFT code (66 atoms): 804 s on 16 vCPUs (AMD EPYC 9755).", "r²SCAN+rVV10 single points of a cluster lifted off its slab, with the search for lower states, in the DFT code (2 atoms): 371 s on 8 vCPUs (AMD EPYC).", "r²SCAN+rVV10 relaxation of a bulk metal in the DFT code, 2 runs (1 atoms): 12 to 18 s each on 8 vCPUs (AMD EPYC).", "r²SCAN+rVV10 relaxation of a clean slab (64 atoms): 576 s on 16 vCPUs (AMD EPYC).", "test of whether clusters break a slab's bonds, on the learned potential PET-MAD-S v1.6.0 (68 atoms): 105 s on 4 vCPUs (Intel Xeon).", "test of whether clusters break a slab's bonds, on the learned potential PET-OMat-S v1.0.0 (68 atoms): 52 s on 4 vCPUs (Intel Xeon).", "r²SCAN+rVV10 points that relax a cluster, with the search for lower states (first steps chosen on PET-MAD-S v1.6.0, corrected to them), in the DFT code (65 atoms): 1,679 s on 16 vCPUs (Intel Xeon).", "RPBE relaxation of a bulk metal in the DFT code, 2 runs (1 atoms): 9 s each on 8 vCPUs (AMD EPYC).", "RPBE relaxation of a clean slab, 2 runs (64 atoms): 17 to 222 s each on 16 vCPUs (AMD EPYC).", "RPBE points that relax a cluster, with the search for lower states (first steps chosen on PET-MAD-S v1.6.0, corrected to them), in the DFT code (65 atoms): 270 s on 16 vCPUs (Intel Xeon).", "PBEsol relaxation of a bulk metal in the DFT code, 2 runs (1 atoms): 8 s each on 8 vCPUs (AMD EPYC).", "PBEsol relaxation of a clean slab, 2 runs (64 atoms): 17 to 204 s each on 16 vCPUs (AMD EPYC).", "PBEsol points that relax a cluster, with the search for lower states (first steps chosen on PET-MAD-S v1.6.0, corrected to them), in the DFT code (65 atoms): 400 s on 16 vCPUs (Intel Xeon 6975P-C).", "r²SCAN+rVV10 single point of a clean slab, with the search for lower states, in the DFT code (64 atoms): 574 s on 16 vCPUs (AMD EPYC).", "r²SCAN+rVV10 states of a free atom in the DFT code (1 atoms): 64 s on 8 vCPUs (AMD EPYC).", "RPBE single point of a clean slab, with the search for lower states, in the DFT code (64 atoms): 209 s on 16 vCPUs (AMD EPYC).", "RPBE states of a free atom in the DFT code (1 atoms): 17 s on 8 vCPUs (AMD EPYC).", "PBEsol single point of a clean slab, with the search for lower states, in the DFT code (64 atoms): 223 s on 16 vCPUs (AMD EPYC).", "PBEsol states of a free atom in the DFT code (1 atoms): 16 s on 8 vCPUs (AMD EPYC)."]}